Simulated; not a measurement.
{"series": "Ideal strengths of tetragonal ZrO2", "what_changes": "the load", "about": "These values are gathered from the members' own records, and the series may have further members that aren't given here. A pair of members is compared in the methods that have both. The methods disagree on it if two put it in opposite orders, each by more than any stated margin, and it's otherwise too close to tell if one is within that margin. Signs are counted likewise. A percentage is null where the mean size is within the margin. Agreement between methods doesn't show that they're right.", "quantities": [{"quantity": "the peak stress, in GPa", "methods_and_checks": [{"for": ["tension along [0 0 1]", "tension along [1 0 0]", "tension along [1 1 0]"], "about": "The ideal strength is the first peak of the true stress against the engineering strain, along a path that keeps the cell's periodicity and the symmetry that the load leaves. It is an upper bound for a crystal with no defects, and real ones usually fail far below it. Each functional followed its own path in VASP 6.6.1 (a patched build), but any value of HSE06's is an estimate from a single point. On the cases calculated so far, the main method missed its check against published measurements, most of them taken from abstracts or at second hand: the limit in tension should be at least the strength of the best whiskers, nanowires and sheets, and was 2.4 times that at the median of 31 axes. But it was over 10% below in 5, mostly fcc metals along [1 1 0], whose measurements are themselves doubtful. Over all, the order was right in 84% of the pairs whose measurements differ by over 30%."}, {"for": ["shear on (0 1 0) along [0 0 1]", "shear on (0 1 0) along [1 0 0]", "shear on (0 1 1) along [1 0 0]"], "about": "The ideal strength is the first peak of the true stress against the engineering strain, along a path that keeps the cell's periodicity and the symmetry that the load leaves. It is an upper bound for a crystal with no defects, and real ones usually fail far below it. Each functional followed its own path in VASP 6.6.1 (a patched build), but any value of HSE06's is an estimate from a single point. On the cases calculated so far, the main method missed its check against published measurements, most of them taken from abstracts or at second hand: a crystal's lowest limit in shear differed from the stress at an indenter's first pop-in by 38% (1.9 GPa) at the median of 22 crystals, and was the higher in 12, and the order was right in 83% of the pairs whose measurements differ by over 30%."}], "members": [{"member": "tension along [0 0 1]", "note": "In r²SCAN the path becomes unstable at about 3.5% strain and 8.14 GPa, which is 45% of its highest stress, by a long elastic wave that runs along about (1, 0, 0) in x, y and z and moves the atoms along (0, 0, 1). Beyond that the crystal would leave this path. It may fail there, or turn into a less symmetric form that carries more, which wasn't followed.", "r2SCAN": 18.1, "PBEsol": 18.3, "RPBE": 10.5, "HSE06": 16.9}, {"member": "tension along [1 0 0]", "note": "In r²SCAN the path becomes unstable at about 2.1% strain and 4.73 GPa, which is 17% of its highest stress, by a soft phonon at Γ. Beyond that the crystal would leave this path. It may fail there, or turn into a less symmetric form that carries more, which wasn't followed. The functionals peak at very different strains, so they may not fail in the same way.", "r2SCAN": 28.0, "PBEsol": 27.2, "RPBE": 8.8, "HSE06": 27.1}, {"member": "tension along [1 1 0]", "note": "In r²SCAN the path becomes unstable at about 3.3% strain and 13.8 GPa, which is 14% of its highest stress, by a long elastic wave that runs along about (0, -1, 0) in x, y and z and moves the atoms along (1, 0, 0). Beyond that the crystal would leave this path. It may fail there, or turn into a less symmetric form that carries more, which wasn't followed.", "r2SCAN": 97.1, "PBEsol": 94.2, "RPBE": 74.3, "HSE06": 104.7}, {"member": "shear on (0 1 0) along [0 0 1]", "note": "In RPBE there is no peak. The crystal gave way before a strain of 0.35%, so it has no strength under this load that could be resolved.", "r2SCAN": 0.83, "PBEsol": 1.05, "HSE06": 0.58}, {"member": "shear on (0 1 0) along [1 0 0]", "note": "In r²SCAN the path becomes unstable at about 7.5% strain and 12.3 GPa, which is 51% of its highest stress, by a long elastic wave that runs along about (-0.4, 0, 0.9) in x, y and z and moves the atoms along (0, 1, 0), or else by a phonon at Γ, which is imaginary in the same test. Beyond that the crystal would leave this path. It may fail there, or turn into a less symmetric form that carries more, which wasn't followed.", "r2SCAN": 24.2, "PBEsol": 24.1, "RPBE": 15.5, "HSE06": 23.6}, {"member": "shear on (0 1 1) along [1 0 0]", "note": "In RPBE there is no peak. The crystal gave way before a strain of 0.35%, so it has no strength under this load that could be resolved.", "r2SCAN": 1.45, "PBEsol": 1.85, "HSE06": 1.06}], "agreement": {"margin": 0.2, "all methods": {"on_each_member's_sign": {"agree": 6, "disagree": 0}, "on_each_pair's_order": {"agree": 13, "disagree": 2}}, "PBEsol against r2SCAN": {"on_each_member's_sign": {"agree": 6, "disagree": 0}, "on_each_pair's_order": {"agree": 15, "disagree": 0}, "mean_difference": -0.497, "mean_absolute_difference_as_percent_of_the_mean_size": 2.7, "mean_absolute_difference_in_changes_between_members_as_percent_of_their_mean_size": 3.5}, "HSE06 against r2SCAN": {"on_each_member's_sign": {"agree": 6, "disagree": 0}, "on_each_pair's_order": {"agree": 15, "disagree": 0}, "mean_difference": 0.71, "mean_absolute_difference_as_percent_of_the_mean_size": 6.4, "mean_absolute_difference_in_changes_between_members_as_percent_of_their_mean_size": 8.1}, "RPBE against r2SCAN": {"on_each_member's_sign": {"agree": 4, "disagree": 0}, "on_each_pair's_order": {"agree": 4, "disagree": 2}, "mean_difference": -14.6, "mean_absolute_difference_as_percent_of_the_mean_size": 34.8, "mean_absolute_difference_in_changes_between_members_as_percent_of_their_mean_size": 23.3}}}, {"quantity": "the strain at the peak, in per cent", "methods_and_checks": [{"for": ["tension along [0 0 1]", "tension along [1 0 0]", "tension along [1 1 0]"], "about": "The ideal strength is the first peak of the true stress against the engineering strain, along a path that keeps the cell's periodicity and the symmetry that the load leaves. It is an upper bound for a crystal with no defects, and real ones usually fail far below it. Each functional followed its own path in VASP 6.6.1 (a patched build), but any value of HSE06's is an estimate from a single point. On the cases calculated so far, the main method missed its check against published measurements, most of them taken from abstracts or at second hand: the limit in tension should be at least the strength of the best whiskers, nanowires and sheets, and was 2.4 times that at the median of 31 axes. But it was over 10% below in 5, mostly fcc metals along [1 1 0], whose measurements are themselves doubtful. Over all, the order was right in 84% of the pairs whose measurements differ by over 30%."}, {"for": ["shear on (0 1 0) along [0 0 1]", "shear on (0 1 0) along [1 0 0]", "shear on (0 1 1) along [1 0 0]"], "about": "The ideal strength is the first peak of the true stress against the engineering strain, along a path that keeps the cell's periodicity and the symmetry that the load leaves. It is an upper bound for a crystal with no defects, and real ones usually fail far below it. Each functional followed its own path in VASP 6.6.1 (a patched build), but any value of HSE06's is an estimate from a single point. On the cases calculated so far, the main method missed its check against published measurements, most of them taken from abstracts or at second hand: a crystal's lowest limit in shear differed from the stress at an indenter's first pop-in by 38% (1.9 GPa) at the median of 22 crystals, and was the higher in 12, and the order was right in 83% of the pairs whose measurements differ by over 30%."}], "members": [{"member": "tension along [0 0 1]", "note": "In r²SCAN the path becomes unstable at about 3.5% strain and 8.14 GPa, which is 45% of its highest stress, by a long elastic wave that runs along about (1, 0, 0) in x, y and z and moves the atoms along (0, 0, 1). Beyond that the crystal would leave this path. It may fail there, or turn into a less symmetric form that carries more, which wasn't followed.", "r2SCAN": 17.5, "PBEsol": 15.0, "RPBE": 15.0}, {"member": "tension along [1 0 0]", "note": "In r²SCAN the path becomes unstable at about 2.1% strain and 4.73 GPa, which is 17% of its highest stress, by a soft phonon at Γ. Beyond that the crystal would leave this path. It may fail there, or turn into a less symmetric form that carries more, which wasn't followed. The functionals peak at very different strains, so they may not fail in the same way.", "r2SCAN": 35.0, "PBEsol": 35.0, "RPBE": 8.1}, {"member": "tension along [1 1 0]", "note": "In r²SCAN the path becomes unstable at about 3.3% strain and 13.8 GPa, which is 14% of its highest stress, by a long elastic wave that runs along about (0, -1, 0) in x, y and z and moves the atoms along (1, 0, 0). Beyond that the crystal would leave this path. It may fail there, or turn into a less symmetric form that carries more, which wasn't followed.", "r2SCAN": 47.5, "PBEsol": 48.8, "RPBE": 40.0}, {"member": "shear on (0 1 0) along [0 0 1]", "note": "In RPBE there is no peak. The crystal gave way before a strain of 0.35%, so it has no strength under this load that could be resolved.", "r2SCAN": 5.2, "PBEsol": 5.2}, {"member": "shear on (0 1 0) along [1 0 0]", "note": "In r²SCAN the path becomes unstable at about 7.5% strain and 12.3 GPa, which is 51% of its highest stress, by a long elastic wave that runs along about (-0.4, 0, 0.9) in x, y and z and moves the atoms along (0, 1, 0), or else by a phonon at Γ, which is imaginary in the same test. Beyond that the crystal would leave this path. It may fail there, or turn into a less symmetric form that carries more, which wasn't followed.", "r2SCAN": 19.5, "PBEsol": 19.8, "RPBE": 13.1}, {"member": "shear on (0 1 1) along [1 0 0]", "note": "In RPBE there is no peak. The crystal gave way before a strain of 0.35%, so it has no strength under this load that could be resolved.", "r2SCAN": 3.5, "PBEsol": 3.5}], "agreement": {"margin": 2.0, "all methods": {"on_each_member's_sign": {"agree": 6, "disagree": 0}, "on_each_pair's_order": {"agree": 11, "disagree": 2, "too_close_to_tell": 2}}, "PBEsol against r2SCAN": {"on_each_member's_sign": {"agree": 6, "disagree": 0}, "on_each_pair's_order": {"agree": 13, "disagree": 0, "too_close_to_tell": 2}, "mean_difference": -0.15, "mean_absolute_difference_as_percent_of_the_mean_size": 3.2, "mean_absolute_difference_in_changes_between_members_as_percent_of_their_mean_size": 6.4}, "RPBE against r2SCAN": {"on_each_member's_sign": {"agree": 4, "disagree": 0}, "on_each_pair's_order": {"agree": 3, "disagree": 2, "too_close_to_tell": 1}, "mean_difference": -10.8, "mean_absolute_difference_as_percent_of_the_mean_size": 36.2, "mean_absolute_difference_in_changes_between_members_as_percent_of_their_mean_size": 70.4}}}]}